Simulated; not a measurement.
{"material": "P6₃/mmc Co(0001) on P3₁21 Se(10-10)", "family": "metals on semiconductors and insulators", "design": {"substrate": "Se", "film": "Co", "fit": 1}, "method": "One abrupt interface between two stoichiometric slabs in vacuum, at 0 K, with the film strained to the substrate. Indices are on the axes of each space group's standard setting. Each crystal was relaxed beforehand in r²SCAN+rVV10 in VASP. The learned potential PET-MAD ranked its faces and endings, and with D3 chose the arrangement, and but for magnetic metals and some other magnets set the film's thinning and inner displacements and each slab's far face, which DFT holds as they are. r²SCAN+rVV10 in our DFT code (PAW, 480 eV, dipole correction) relaxed up to 6 Å on each side of the interface, and the same atoms of each slab alone, for up to three pairs of endings. The values are those of the pair with the highest work of separation less the cost of its two cuts, which is the potential's less what the bare slabs gain in DFT. Band edges are those of the unstrained bulk crystals in HSE06, plus any spin–orbit shift from r²SCAN in VASP, lined up by the atoms' potentials in each slab's middle, and followed to the interface along any field there.", "check_against_measurements": {"summary": "The barriers were compared with published measurements on 249 pairs, whatever face was measured and with a pair's two barriers related by its measured gap, and were 0.45 eV off for electrons and 0.53 for holes (root mean square), with the largest misses on wide gaps. Their differences between two substrates under one metal beat predicting none, though for electrons only narrowly without the gaps of over 5 eV, but those between two metals on one substrate didn't: they were 0.44 eV off against 0.38, though 70% of those measured at 0.2 eV or more had the right sign. The works were compared with those of 62 pairs, mostly from liquid drops on ceramics or glass and then raised by 28% (the median by which the solid metals' calculated surface energies exceed their liquids' measured surface tensions), and were 0.76 J/m² too high on average, most of all on nitrides, SiC and diamond, and their differences were worse than predicting none (1.04 against 0.54 J/m²). The dipole is unchecked. Where two metals' barriers were calculated to differ by 0.65 eV or more, the measured difference was typically a third of that, so a ranking of metals is the calculation's, and may not hold in real contacts. The 25 electron barriers that were calculated at 0.6 eV or less, with 1.5 eV or more for holes, were 0.5 eV too low on average. About a fifth of the library was added after this comparison: most of its magnets, ordered alloys and semimetals, every crystal of over 24 atoms, and those with Pr, Nd or a noble gas. Eleven electron barriers with those metals, seven of them Cr's, were then 0.77 eV off, or 0.43 without Cr on BN, which was 2.2 eV too low. Three more were stopped unfinished.", "properties": {"electron barrier": {"bar": "missed, with an error in a change of substrate of 0.63 eV, against a bar of 0.40 and 1.31 for predicting no change", "least_change_taken_as_resolved": "0.65 eV"}, "hole barrier": {"bar": "missed, with an error in a change of substrate of 0.80 eV, against a bar of 0.40 and 1.71 for predicting no change", "least_change_taken_as_resolved": "0.8 eV"}}, "failed": {"a barrier's change between two metals on one substrate": "an error of 0.44 eV, against a bar of 0.40 and 0.38 for predicting no change", "work of separation": "an error in a change of 1.04 J/m², against a bar of 0.45 and 0.54 for predicting no change"}}, "known_limit": "Against measurements of liquid metals on crystals with a gap, this method's works of separation did worse than predicting no change. They are those of ideal, clean faces, and can be many times the measured ones, above all on diamond, SiC and nitrides.", "warnings": ["Nothing tests how far the two crystals would react in time, or whether this interface could be grown. Other faces, endings or oxygen contents can give very different values."], "caution": "Some of these results are doubtful; see the notes after them.", "substrate": {"formula": "Se", "space_group": "P3_121", "lattice_lengths_A": [4.312, 4.312, 5.031], "face": "(10-10)", "cells_in_the_ending": 1, "outer_planes_before_relaxing": "Se, Se at 0.9 Å, Se at 1.7 Å", "hse06_gap_eV": 1.57, "r2scan_rvv10_gap_without_spin_orbit_coupling_eV": 1.09, "spin_orbit_coupling_included": true, "bare_ionisation_energy_eV": 5.42, "bare_electron_affinity_eV": 3.85}, "film": {"formula": "Co", "space_group": "P6_3/mmc", "lattice_lengths_A": [2.466, 2.466, 4.003], "face": "(0001)", "cells_in_the_ending": 1, "outer_planes_before_relaxing": "Co, Co at 2.0 Å", "note": "The lattice lengths are the unstrained crystal's, and the bare levels the strained film's.", "bare_work_function_eV": 5.01}, "fit": "4 cells of Co(0001) on 1 of Se(10-10), with [1-100] along [1-210], in 21.7 Å² and 42 atoms; the film is strained by +2.0% and +0.9% in the plane and −1.6% along its normal", "values": {"electron_barrier_eV": 1.03, "hole_barrier_eV": 0.54, "work_of_separation_J_per_m2": 2.47, "shortest_distance_across_A": 2.31, "interface_dipole_eV": 0.13}, "standard_errors": {}, "definitions": {"electron_barrier_eV": "The substrate's conduction edge less the Fermi level.", "hole_barrier_eV": "The Fermi level less the substrate's valence edge.", "work_of_separation_J_per_m2": "The energy to part the interface into two relaxed slabs, with the film still strained.", "shortest_distance_across_A": "The shortest distance between an atom of the substrate and one of the film.", "interface_dipole_eV": "How far joining raises the film's levels against the substrate's, from where a common vacuum level puts them."}, "search": ["the learned potential PET-MAD, with D3's dispersion, relaxed 32 placings, and has a work of separation of 3.07 J/m² for this one", "Se ends, before relaxing and in one cell of its face, in Se, Se at 0.9 Å, Se at 1.7 Å", "Co ends, before relaxing and in one cell of its face, in Co, Co at 2.0 Å", "the potential has no spin, and was given Ni in place of Co", "in the search, ferromagnetic Co kept its bulk's structure throughout"], "other_endings": [], "bonding": "shortest distance across 2.31 Å (Co–Se, the film's atom first); contacts within 1.17 times their covalent radii and 0.7 Å of both atoms' shortest: Co–Se 27.7 per nm² at 2.31–2.35 Å", "structure": {"cell_A": [[4.312, 0.0, 0.0], [0.0, 5.031, 0.0], [0.0, 0.0, 46.08]], "symbols": "Se Se Se Se Se Se Se Se Se Se Se Se Se Se Se Se Se Se Co Co Co Co Co Co Co Co Co Co Co Co Co Co Co Co Co Co Co Co Co Co Co Co", "substrate_atoms": 18, "positions_from_the_learned_potential_A": [[2.6, 4.93, 7.02], [1.18, 1.6, 7.8], [2.62, 3.26, 8.71], [0.46, 5.02, 10.9], [3.33, 1.68, 11.74], [0.49, 3.35, 12.59], [2.65, 0.0, 14.63], [1.17, 1.68, 15.48], [2.65, 3.35, 16.33], [0.49, 0.0, 18.36], [3.33, 1.68, 19.21], [0.49, 3.35, 20.06], [2.65, 0.0, 22.1], [1.28, 1.78, 23.0], [3.38, 4.04, 24.04], [0.39, 0.84, 24.92], [2.78, 0.69, 27.48], [1.13, 3.22, 27.47], [0.52, 4.47, 39.06], [4.12, 0.7, 37.09], [0.52, 4.47, 35.12], [4.12, 0.7, 33.15], [0.52, 4.47, 31.18], [4.12, 0.7, 29.22], [0.52, 1.96, 39.06], [4.12, 3.21, 37.09], [0.52, 1.96, 35.12], [4.12, 3.21, 33.15], [0.52, 1.96, 31.18], [4.12, 3.21, 29.22], [2.68, 0.7, 39.06], [1.96, 1.96, 37.09], [2.68, 0.7, 35.12], [1.96, 1.96, 33.15], [2.68, 0.7, 31.18], [1.96, 1.96, 29.22], [2.68, 3.21, 39.06], [1.96, 4.47, 37.09], [2.68, 3.21, 35.12], [1.96, 4.47, 33.15], [2.68, 3.21, 31.18], [1.96, 4.47, 29.22]], "relaxed_positions_A": [[2.6, 4.93, 7.02], [1.18, 1.6, 7.8], [2.62, 3.26, 8.71], [0.46, 5.02, 10.9], [3.33, 1.68, 11.74], [0.49, 3.35, 12.59], [2.65, 0.0, 14.63], [1.17, 1.68, 15.48], [2.65, 3.35, 16.33], [0.49, 0.0, 18.36], [3.33, 1.68, 19.21], [0.49, 3.35, 20.06], [2.65, 0.0, 22.1], [1.26, 1.79, 22.95], [3.37, 4.04, 24.03], [0.42, 0.85, 24.87], [2.84, 0.69, 27.42], [1.08, 3.22, 27.37], [0.51, 4.47, 39.12], [4.11, 0.7, 37.15], [0.51, 4.47, 35.18], [4.12, 0.7, 33.22], [0.51, 4.46, 31.21], [4.14, 0.7, 29.32], [0.51, 1.96, 39.12], [4.11, 3.21, 37.15], [0.51, 1.96, 35.18], [4.12, 3.21, 33.23], [0.51, 1.96, 31.21], [4.12, 3.21, 29.31], [2.67, 0.7, 39.12], [1.95, 1.96, 37.15], [2.67, 0.7, 35.18], [1.97, 1.96, 33.24], [2.64, 0.7, 31.16], [1.94, 1.97, 29.17], [2.67, 3.21, 39.12], [1.95, 4.47, 37.15], [2.67, 3.21, 35.18], [1.97, 4.47, 33.24], [2.65, 3.21, 31.18], [1.94, 4.46, 29.18]], "largest_force_eV_per_A": 0.039}, "notes_on_the_results": {"warnings": ["The joined cell has rearranged, moving an atom of Se in Se by 1.3 Å, and another search could end elsewhere."]}, "run_times": ["structure search with the learned potential PET-MAD and D3 (42 atoms): 95 s on 16 vCPUs (AMD EPYC).", "r²SCAN+rVV10 potentials and edges of a bulk crystal in our DFT code (3 atoms): 14 s on 16 vCPUs (Intel Xeon).", "HSE06 band edges of a bulk crystal in our DFT code (3 atoms): 12 s on 16 vCPUs (AMD EPYC).", "r²SCAN+rVV10 relaxation of a slab in our DFT code, 3 runs (18 to 42 atoms): 49 to 347 s each on 16 vCPUs (Intel Xeon).", "r²SCAN+rVV10 single point of a slab in our DFT code, 3 runs (18 to 42 atoms): 20 to 285 s each on 16 vCPUs (AMD EPYC, Intel Xeon)."]}